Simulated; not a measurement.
{"series": "The slip by [0 1 0] on (0 0 1) in NbAs-type crystals", "what_changes": "the crystal", "about": "These values are gathered from the members' own records, and the series may have further members that aren't given here. A pair of members is compared in the methods that have both. The methods disagree on it if two put it in opposite orders, each by more than any stated margin, and it's otherwise too close to tell if one is within that margin. Signs are counted likewise. A percentage is null where the mean size is within the margin. Agreement between methods doesn't show that they're right.", "quantities": [{"quantity": "the highest energy on the straight path, in mJ/m²", "methods_and_checks": ["r²SCAN relaxed a member in the DFT code, with plane waves and PAW, and any other functional is a single point on that structure, scaled to its own volume but for HSE06 and TASK. The energy of slip hasn't been checked against measurements."], "members": [{"member": "NbP", "r2SCAN": 2255.0, "PBEsol": 2128.0, "RPBE": 2039.0, "LDA": 2173.0}, {"member": "NbAs", "r2SCAN": 1941.0, "PBEsol": 1831.0, "RPBE": 1705.0, "LDA": 1894.0}, {"member": "TaP", "r2SCAN": 2656.0, "PBEsol": 2480.0, "RPBE": 2377.0, "LDA": 2537.0}], "agreement": {"margin": 5.0, "all methods": {"on_each_member's_sign": {"agree": 3, "disagree": 0}, "on_each_pair's_order": {"agree": 3, "disagree": 0}}, "PBEsol against r2SCAN": {"on_each_member's_sign": {"agree": 3, "disagree": 0}, "on_each_pair's_order": {"agree": 3, "disagree": 0}, "mean_difference": -138.0, "mean_absolute_difference_as_percent_of_the_mean_size": 6.0, "mean_absolute_difference_in_changes_between_members_as_percent_of_their_mean_size": 9.2}, "RPBE against r2SCAN": {"on_each_member's_sign": {"agree": 3, "disagree": 0}, "on_each_pair's_order": {"agree": 3, "disagree": 0}, "mean_difference": -244.0, "mean_absolute_difference_as_percent_of_the_mean_size": 10.7, "mean_absolute_difference_in_changes_between_members_as_percent_of_their_mean_size": 8.8}, "LDA against r2SCAN": {"on_each_member's_sign": {"agree": 3, "disagree": 0}, "on_each_pair's_order": {"agree": 3, "disagree": 0}, "mean_difference": -82.7, "mean_absolute_difference_as_percent_of_the_mean_size": 3.6, "mean_absolute_difference_in_changes_between_members_as_percent_of_their_mean_size": 10.1}}}]}